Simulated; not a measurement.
{"formula": "Ca5Ge2As6", "space_group": "Pbam", "property": "orbital make-up of the electronic states", "method": {"name": "r²SCAN, with Löwdin's projections of the states", "program": "our DFT code", "known_error": "In our tests on 61 crystals, our DFT code and VASP agreed within 0.05 eV on a centre and 1 point on a share nine times in ten, but another choice of orbitals often changes a share by 10 to 60% of itself, and typically moves a centre by 0.1 eV, or by 0.3 for an early metal's d and 0.7 for a metal's p."}, "notes": ["Our DFT code projects the states on free atoms' orbitals, made orthogonal by Löwdin's method, and our own script averages over energy, so counts and shares are approximate.", "A shell's centre is the mean energy of the middle 80% of its filled states, over all its element's atoms, and its marks are the means around their 10% and 90% points. Its count includes its share of the bonds, so a formally empty shell has one too.", "Energies are from the valence-band top, and states are counted down to −17 eV. A shell may have gaps between its marks, so its centre is a mean and needn't be a level. Weight in a distant band can pull a mark far out, and the centre too.", "The shares of the highest filled and the lowest empty state are means over any states that are degenerate with them. Those within 0.3 eV can differ, since a flatter band nearby can outweigh that state.", "The rest of the states lies in shells that aren't named, such as most elements' outer s, or in no orbital, as between the atoms. Most metals' empty p shells aren't projected on, so their neighbours' counts and shares take in part of that weight.", "The empty d shell of Ca is projected on for the shares, and not for the counts.", "The d shell of Ca is wide enough to take in part of the neighbours' states, so its weight in the filled states can be too high."], "caution": "The crystal's structure or ground state is in some doubt; see the notes after the results.", "values": {"filled_shells": {"Ge 4s": {"electrons_per_atom": 1.3, "centre_eV": -9.58, "lower_mark_eV": -12.7, "upper_mark_eV": -6.6}, "Ge 4p": {"electrons_per_atom": 2.5, "centre_eV": null, "lower_mark_eV": null, "upper_mark_eV": -2.4}, "As 4s": {"electrons_per_atom": 1.7, "centre_eV": -10.39, "lower_mark_eV": -12.2, "upper_mark_eV": -6.0}, "As 4p": {"electrons_per_atom": 4.3, "centre_eV": -2.29, "lower_mark_eV": -4.8, "upper_mark_eV": -0.8}}, "shares_within_0.3_eV_of_the_valence_band_top_percent": {"As 4p": 85, "Ca 3d": 11, "As 4s": 1, "Ge 4p": 1, "the rest": 3}, "shares_within_0.3_eV_of_the_conduction_band_bottom_percent": {"As 4p": 36, "Ge 4s": 19, "Ca 3d": 17, "Ge 4p": 15, "As 4s": 6, "the rest": 6}, "shares_of_the_highest_filled_state_percent": {"As 4p": 91, "Ca 3d": 7, "the rest": 2}, "shares_of_the_lowest_empty_state_percent": {"As 4p": 38, "Ca 3d": 20, "Ge 4s": 19, "As 4s": 9, "Ge 4p": 8, "the rest": 6}}, "structure": {"cell": {"a": 11.806, "b": 13.302, "c": 4.029}, "sites": [["Ca", "2a", 0, 0, 0], ["Ca", "4g", 0.1235, 0.2405, 0], ["Ca", "4g", 0.1303, 0.5662, 0], ["Ge", "4h", 0.2144, 0.895, 0.5], ["As", "4g", 0.1313, 0.8049, 0], ["As", "4h", 0.0795, 0.3953, 0.5], ["As", "4h", 0.1709, 0.0756, 0.5]], "relaxed_in": "r²SCAN", "starting_structure": "a guess, made by putting other elements into another crystal's structure, and relaxing or resizing it with learned potentials"}, "ground_state": {"method": "r²SCAN", "program": "our DFT code", "energy_above_hull_meV_per_atom": 26, "magnetic_order": "none"}, "notes_on_the_results": {"notes": ["Part of Ge 4p lies far down, among the s bands, which pull its lower mark down to −10.8 eV, and can pull its centre too, which comes out at −4.93 eV, so neither is given as a value.", "The remaining notes are on the crystal's structure and ground state.", "In r²SCAN, a gap as narrow as this crystal's is often half the real one, or less."]}, "run_times": {"this_property": ["Our DFT code, r²SCAN single point with density of states, 2 runs (26 atoms, 63 k-points, 350-point k-mesh for the density of states): 68 to 99 s each on 16 vCPUs (AMD EPYC).", "Of these, the runs added for the analysis of the shells (methods run: r²SCAN) used 26 vCPU-minutes.", "Of these, the runs added for the analysis of the band edges (methods run: r²SCAN) used 18 vCPU-minutes.", "A calculation may also rest on runs that weren't added for it."]}}